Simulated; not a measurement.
{"property": "nucleation of a metal on a surface: a small cluster", "metal": "Mo", "atoms": 2, "substrate": "Si(110), with one H on each top Si atom", "series": ["Mo clusters on Si(110), with one H on each top Si atom, by the number of atoms", "Clusters of 2 atoms on Si(110), with one H on each top Si atom, by the metal", "Clusters of 2 Mo atoms, by the substrate"], "slab": "The slab was cut from the bulk crystal, with 5 atomic layers and an H-capped back. The lowest layer and its H are held. Its cell has 84 atoms.", "method": "Plane-wave PAW DFT, with a dipole correction, a 2×2 k-mesh shifted off Γ and 0.03 eV of Gaussian smearing, from which the energies are extrapolated to none. r²SCAN+rVV10 (cutoff 510 eV) chose the structures. PBEsol (510 eV) and rev-vdW-DF2 (510 eV) relaxed those again wherever they give a value, with no wider search. All are on r²SCAN+rVV10's lattice. HSE06+D3(BJ) (510 eV) gives single points on r²SCAN+rVV10's structures. In the DFT code each final energy had a search for lower electronic states with collinear spins, which doesn't try every magnetic order. There is no spin–orbit, zero-point or thermal term, and no vibrations were calculated. The free atom is in each method's lowest state, which needn't be the real atom's.", "search": "The learned potentials PET-MAD-S v1.6.0 and PET-OMat-S v1.0.0 (with D3) and a third one relaxed 430 random, grown and altered starts, and any that split or came within 4.3 Å of its periodic image was dropped. r²SCAN+rVV10 at 450 eV on a 1×1 k-mesh shifted off Γ began to relax 8 of their low structures, and went on with 3, of which 2 had the full settings. A potential also chose some of the relaxations' steps, but every structure here ends on DFT's own forces (at most 0.06 eV/Å, or 0.08 in the other relaxed methods).", "definitions": "On the learned potentials most of this metal's clusters break bonds of this surface, so flat and heaped ones aren't compared. The energies are of the lowest structure that was met by relaxing clusters onto the surface, and include any reaction, so the binding against free atoms is only a lower bound. A positive binding is a gain.", "known_errors": "This method missed our own marks against measurements. In r²SCAN+rVV10, dimers' binding on metals had a median error of 47% (0.09 eV; always guessing the measured median gives 34%), too strong in 6 of 14, with the right sign in 10 of 11 changes over 0.1 eV. Lone atoms' binding, nearly all on metals, had a median error of 26% (0.53 eV; always guessing the measured median gives 15%), too strong in 21 of 26, with the right sign in 48 of 62 changes over 0.1 eV. Whether the flat cluster of six is the lower gave the observed wetting in 50 of 59 pairs, and wrongly said 'wets' in 9 and 'does not wet' in 0, while guessing that metals alone are wetted gets 50. No nitride, silica or passivated face was among these. A search of twice the effort from another seed, on 5 random pairs of this sort, ended over 0.1 eV lower for 3 of 10 structures and as much higher for 1 (by at most 0.6 eV, or 4% of that one's binding against free atoms).", "doubts": ["Some of these results are doubtful; see the notes after them."], "energies_eV": {"energy per atom over the bulk metal": {"r²SCAN+rVV10": 2.7, "PBEsol": 2.36, "rev-vdW-DF2": 2.66}, "binding per atom, against free atoms": {"r²SCAN+rVV10": 3.29, "PBEsol": 4.76, "rev-vdW-DF2": 4.1, "HSE06+D3(BJ)": 3.3}}, "structures_in_r²SCAN+rVV10": {"surface_cell_ang": [[11.53, 0.0], [0.0, 10.87]], "lowest": {"shape": "a line", "distances_between_neighbours_ang": [2.24], "each_atom's_nearest_in_the_slab_ang": ["H 2.01, Si 2.46, Si 2.52, Si 2.53, Si 2.59, Si 2.69, Si 2.70", "H 1.70, H 1.73, Si 2.41"], "heights_over_the_clean_slab's_highest_atom_but_H_ang": [0.05, 1.46], "slab_bonds_parted": {"H–Si": 2}, "largest_move_of_a_slab_atom_but_H_ang": 0.38, "atoms'_Hirshfeld_moments_muB": [0.0, 0.0], "moment_of_the_cell_muB": 0.0, "highest_filled_and_lowest_empty_level_on_the_mesh_from_the_vacuum_eV": [-4.63, -3.69], "binding_within_the_cluster_lifted_off_and_frozen_eV": 2.27, "binding_of_that_frozen_cluster_to_the_slab_eV": 4.32, "distance_to_its_periodic_image_ang": 10.0, "atoms_from_its_middle_ang": ["Mo 0.80 -0.34 -0.70", "Mo -0.80 0.34 0.70"], "nearest_slab_atoms_ang": ["H 0.23 -0.10 1.98", "H -1.09 -1.26 1.31", "H 2.55 -0.73 0.22", "H -2.72 1.29 0.38", "Si -1.35 -1.63 -0.58", "Si 0.91 1.11 -2.69", "Si 2.82 -1.86 -0.88", "Si 0.95 2.25 -0.63", "Si -1.07 -0.48 -2.63", "Si 0.78 -3.03 -0.75", "Si 2.83 -0.38 -2.73", "Si -2.87 2.28 -0.81"]}}, "states_in_HSE06+D3(BJ)": {"lowest": {"moment_of_the_cell_muB": 0.0, "highest_filled_and_lowest_empty_level_on_the_mesh_from_the_vacuum_eV": [-4.85, -3.44]}, "clean slab": {"band_edges_from_the_vacuum_on_a_2x2_mesh_through_Gamma_eV": [-5.05, -3.4]}}, "lone_adatom": {"in_r²SCAN+rVV10": {"each_atom's_nearest_in_the_slab_ang": ["H 1.71, H 1.86, H 1.87, Si 2.36, Si 2.38, Si 2.53, Si 2.71"], "heights_over_the_clean_slab's_highest_atom_but_H_ang": [0.09], "slab_bonds_parted": {"H–Si": 1}, "largest_move_of_a_slab_atom_but_H_ang": 0.16, "atoms'_Hirshfeld_moments_muB": [0.0], "moment_of_the_cell_muB": 0.0, "highest_filled_and_lowest_empty_level_on_the_mesh_from_the_vacuum_eV": [-4.54, -3.66]}}, "free_atom's_unpaired_electrons": {"r²SCAN+rVV10": 6.0, "PBEsol": 6.0, "rev-vdW-DF2": 6.0, "HSE06+D3(BJ)": 6.0}, "bulk_metal_cohesive_energy_eV": {"r²SCAN+rVV10": 5.99, "PBEsol": 7.12, "rev-vdW-DF2": 6.76}, "clean_slab_in_r²SCAN+rVV10": {"band_edges_from_the_vacuum_on_a_2x2_mesh_through_Gamma_eV": [-4.82, -3.58]}, "notes_on_the_results": {"doubts": ["Where a surface reacts, a wider search often finds a lower lone adatom, and this one has had none. So no binding of a lone adatom, or against one, is given.", "On the learned potentials, bonds of the slab parted under 100% of the clusters of four that were let down on it. Such structures are many, so a lower one may well have been missed, for the lone adatom too."]}, "run_times": ["relaxations with a learned potential, and not DFT, 3 runs (85 to 86 atoms): 8 to 11 s each on one shared H100.", "search for a cluster's structures on the learned potential PET-MAD-S v1.6.0, 2 runs (85 to 86 atoms): 650 to 954 s each on 8 vCPUs (AMD EPYC).", "search for a cluster's structures on the learned potential PET-OMat-S v1.0.0, 2 runs (85 to 86 atoms): 486 to 634 s each on 8 vCPUs (AMD EPYC, Intel Xeon).", "r²SCAN+rVV10 points of a first look at a cluster, in the DFT code, 10 runs (85 to 86 atoms): 125 to 561 s each on 8 vCPUs (AMD EPYC, AMD EPYC 9755, Intel Xeon).", "r²SCAN+rVV10 points of a first look at a cluster (first steps chosen on PET-MAD-S v1.6.0, corrected to them), in the DFT code, 3 runs (85 to 86 atoms): 166 to 309 s each on 8 vCPUs (AMD EPYC, AMD EPYC 9755).", "r²SCAN+rVV10 points of a first look at a cluster (first steps chosen on PET-OMat-S v1.0.0, corrected to them), in the DFT code, 3 runs (85 to 86 atoms): 83 to 403 s each on 8 vCPUs (AMD EPYC, AMD EPYC 9755, Intel Xeon).", "r²SCAN+rVV10 points that relax a cluster (first steps chosen on PET-MAD-S v1.6.0, corrected to them), in the DFT code, 3 runs (85 to 86 atoms): 49 to 445 s each on 8 vCPUs (AMD EPYC 9755, Intel Xeon).", "r²SCAN+rVV10 points that relax a cluster (first steps chosen on PET-OMat-S v1.0.0, corrected to them), in the DFT code, 3 runs (85 to 86 atoms): 34 to 278 s each on 8 vCPUs (AMD EPYC 9755).", "r²SCAN+rVV10 points that relax a cluster, with the search for lower states (first steps chosen on PET-MAD-S v1.6.0, corrected to them), in the DFT code, 3 runs (85 to 86 atoms): 268 to 870 s each on 16 vCPUs (AMD EPYC, Intel Xeon).", "PBEsol points that relax a cluster, with the search for lower states (first steps chosen on PET-MAD-S v1.6.0, corrected to them), in the DFT code, 2 runs (85 to 86 atoms): 79 to 137 s each on 16 vCPUs (AMD EPYC, AMD EPYC 9755).", "rev-vdW-DF2 points that relax a cluster, with the search for lower states (first steps chosen on PET-MAD-S v1.6.0, corrected to them), in the DFT code, 2 runs (85 to 86 atoms): 284 to 314 s each on 16 vCPUs (AMD EPYC 9755).", "HSE06+D3(BJ) single point of a cluster on its slab, with the search for lower states, in the DFT code (86 atoms): 37 s on one H100.", "r²SCAN+rVV10 single points of a cluster lifted off its slab, with the search for lower states, in the DFT code (2 atoms): 90 s on 8 vCPUs (AMD EPYC 9755).", "r²SCAN+rVV10 relaxation of a clean slab (84 atoms): 176 s on 16 vCPUs (AMD EPYC 9755).", "test of whether clusters break a slab's bonds, on the learned potential PET-MAD-S v1.6.0 (88 atoms): 195 s on 4 vCPUs (Intel Xeon).", "test of whether clusters break a slab's bonds, on the learned potential PET-OMat-S v1.0.0 (88 atoms): 127 s on 4 vCPUs (Intel Xeon).", "drawing of a cluster's random starts, 5 runs (85 to 87 atoms): 3 to 4 s each on 4 vCPUs (AMD EPYC).", "r²SCAN+rVV10 points that relax a cluster, in the DFT code (85 atoms): 44 s on 8 vCPUs (Intel Xeon).", "r²SCAN+rVV10 points that relax a cluster, with the search for lower states, in the DFT code (85 atoms): 330 s on 16 vCPUs (AMD EPYC 9755).", "PBEsol relaxation of a clean slab, 2 runs (84 atoms): 14 to 69 s each on 16 vCPUs (Intel Xeon, Intel Xeon 6975P-C).", "rev-vdW-DF2 relaxation of a clean slab, 2 runs (84 atoms): 18 to 80 s each on 16 vCPUs (AMD EPYC).", "HSE06+D3(BJ) single point of a cluster on its slab, with the search for lower states, in the DFT code (85 atoms): 1,262 s on 32 vCPUs (AMD EPYC 9755).", "r²SCAN+rVV10 single point of a clean slab, with the search for lower states, in the DFT code (84 atoms): 144 s on 16 vCPUs (AMD EPYC 9755).", "r²SCAN+rVV10 states of a free atom in the DFT code (1 atoms): 32 s on 8 vCPUs (AMD EPYC).", "r²SCAN+rVV10 relaxation of a bulk metal in the DFT code (1 atoms): 11 s on 8 vCPUs (AMD EPYC).", "r²SCAN+rVV10 single point of a clean slab, for its band edges, in the DFT code (84 atoms): 19 s on 32 vCPUs (AMD EPYC).", "PBEsol single point of a clean slab, with the search for lower states, in the DFT code (84 atoms): 36 s on 16 vCPUs (AMD EPYC).", "PBEsol states of a free atom in the DFT code (1 atoms): 13 s on 8 vCPUs (AMD EPYC).", "PBEsol relaxation of a bulk metal in the DFT code (1 atoms): 8 s on 8 vCPUs (AMD EPYC).", "rev-vdW-DF2 single point of a clean slab, with the search for lower states, in the DFT code (84 atoms): 111 s on 16 vCPUs (Intel Xeon).", "rev-vdW-DF2 states of a free atom in the DFT code (1 atoms): 24 s on 8 vCPUs (AMD EPYC).", "rev-vdW-DF2 relaxation of a bulk metal in the DFT code (1 atoms): 8 s on 8 vCPUs (AMD EPYC).", "HSE06+D3(BJ) single point of a clean slab, with the search for lower states, in the DFT code (84 atoms): 672 s on 32 vCPUs (AMD EPYC).", "HSE06+D3(BJ) states of a free atom in the DFT code (1 atoms): 25 s on 8 vCPUs (AMD EPYC).", "HSE06+D3(BJ) single point of a clean slab, for its band edges, in the DFT code (84 atoms): 44 s on 32 vCPUs (AMD EPYC 9755)."]}